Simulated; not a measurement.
{"material": "Im-3m Fe(110) on R3c BiFeO₃(11-20)", "family": "metals on semiconductors and insulators", "design": {"substrate": "BiFeO3", "film": "Fe", "fit": 1}, "method": "One abrupt interface between two stoichiometric slabs in vacuum, at 0 K, with the film strained to the substrate. Indices are on the axes of each space group's standard setting. Each crystal was relaxed beforehand in r²SCAN+rVV10 in VASP. The learned potential PET-MAD ranked its faces and endings, and with D3 chose the arrangement, and but for magnetic metals and some other magnets set the film's thinning and inner displacements and each slab's far face, which DFT holds as they are. r²SCAN+rVV10 in our DFT code (PAW, 480 eV, dipole correction) relaxed up to 6 Å on each side of the interface, and the same atoms of each slab alone, for up to three pairs of endings. The values are those of the pair whose joined cell has the lowest energy in that DFT, once their unlike far faces are allowed for. The joined cells have the same atoms, and what one far face costs more than another is taken from single points of the same method, on slabs as wide as one repeat of the ending, which have those far faces, as the potential relaxed them, under the same top. Band edges are those of the unstrained bulk crystals in HSE06, plus any spin–orbit shift, lined up by the atoms' potentials in each slab's middle, and followed to the interface along any field there.", "check_against_measurements": {"summary": "The barriers were compared with published measurements on 249 pairs, whatever face was measured and with a pair's two barriers related by its measured gap, and were 0.45 eV off for electrons and 0.53 for holes (root mean square), with the largest misses on wide gaps. Their differences between two substrates under one metal beat predicting none, though for electrons only narrowly without the gaps of over 5 eV, but those between two metals on one substrate didn't: they were 0.44 eV off against 0.38, though 70% of those measured at 0.2 eV or more had the right sign. The works were compared with those of 62 pairs, mostly from liquid drops on ceramics or glass and then raised by 28% (the median by which the solid metals' calculated surface energies exceed their liquids' measured surface tensions), and were 0.76 J/m² too high on average, most of all on nitrides, SiC and diamond, and their differences were worse than predicting none (1.04 against 0.54 J/m²). The dipole is unchecked. Where two metals' barriers were calculated to differ by 0.65 eV or more, the measured difference was typically a third of that, so a ranking of metals is the calculation's, and may not hold in real contacts. The 25 electron barriers that were calculated at 0.6 eV or less, with 1.5 eV or more for holes, were 0.5 eV too low on average. About a fifth of the library was added after this comparison: most of its magnets, ordered alloys and semimetals, every crystal of over 24 atoms, and those with Pr, Nd or a noble gas. Eleven electron barriers with those metals, seven of them Cr's, were then 0.77 eV off, or 0.43 without Cr on BN, which was 2.2 eV too low. Three more were stopped unfinished.", "properties": {"electron barrier": {"bar": "missed, with an error in a change of substrate of 0.63 eV, against a bar of 0.40 and 1.31 for predicting no change", "least_change_taken_as_resolved": "0.65 eV"}, "hole barrier": {"bar": "missed, with an error in a change of substrate of 0.80 eV, against a bar of 0.40 and 1.71 for predicting no change", "least_change_taken_as_resolved": "0.8 eV"}}, "failed": {"a barrier's change between two metals on one substrate": "an error of 0.44 eV, against a bar of 0.40 and 0.38 for predicting no change", "work of separation": "an error in a change of 1.04 J/m², against a bar of 0.45 and 0.54 for predicting no change"}}, "known_limit": "Against measurements of liquid metals on crystals with a gap, this method's works of separation did worse than predicting no change. They are those of ideal, clean faces, and can be many times the measured ones, above all on diamond, SiC and nitrides. Our DFT code often warns that a k-mesh, which is shifted off Γ, lacks the crystal's symmetry. For 107 bulk crystals with that warning, the HSE06 gaps were within 0.1 eV of VASP's. Its effect on the slabs is untested.", "warnings": ["HSE06 can miss a magnet's gap by over 1 eV. It makes those of iron(III)'s and chromium(III)'s oxides too wide, and those of manganese(II)'s compounds too narrow.", "Only one relative direction of the two magnets' spins was tried.", "Nothing tests how far the two crystals would react in time, or whether this interface could be grown. Other faces, endings or oxygen contents can give very different values."], "caution": "Some of these results are doubtful; see the notes after them.", "substrate": {"formula": "BiFeO3", "space_group": "R3c", "lattice_lengths_A": [5.558, 5.558, 13.717], "face": "(11-20)", "cells_in_the_ending": 1, "outer_planes_before_relaxing": "O, O at 0.4 Å, O at 1.3 Å, Bi₂Fe₂ at 1.7 Å (the cut goes through a plane of O₂, and leaves it partly filled, with O)", "on_the_relaxed_bare_face": "each element's outermost atom lies at a depth of 0.0 Å for O, 0.5 Å for Bi and 1.2 Å for Fe", "space_group_note": "The group is that without the spins. The cell was relaxed in a magnetic order of lower symmetry.", "hse06_gap_eV": 3.37, "r2scan_rvv10_gap_without_spin_orbit_coupling_eV": 1.89, "spin_orbit_coupling_included": false, "bare_ionisation_energy_eV": 6.34, "bare_electron_affinity_eV": 2.96}, "film": {"formula": "Fe", "space_group": "Im-3m", "lattice_lengths_A": [2.855, 2.855, 2.855], "face": "(110)", "cells_in_the_ending": 1, "outer_planes_before_relaxing": "Fe, Fe at 2.0 Å", "note": "The lattice lengths are the unstrained crystal's, and the bare levels the strained film's.", "bare_work_function_eV": 5.11}, "fit": "8 cells of Fe(110) on 1 of BiFeO₃(11-20), with [001] along [1-10-1], in 44.0 Å² and 118 atoms; the film is strained by −1.9% and −2.7% in the plane and +2.5% along its normal", "values": {"electron_barrier_eV": 0.96, "hole_barrier_eV": 2.42, "work_of_separation_J_per_m2": 2.48, "shortest_distance_across_A": 1.91, "interface_dipole_eV": 1.19}, "standard_errors": {}, "definitions": {"electron_barrier_eV": "The substrate's conduction edge less the Fermi level.", "hole_barrier_eV": "The Fermi level less the substrate's valence edge.", "work_of_separation_J_per_m2": "The energy to part the interface into two relaxed slabs, with the film still strained.", "shortest_distance_across_A": "The shortest distance between an atom of the substrate and one of the film.", "interface_dipole_eV": "How far joining raises the film's levels against the substrate's, from where a common vacuum level puts them."}, "search": ["the learned potential PET-MAD, with D3's dispersion, relaxed 30 placings of 3 pairs of endings, and has a work of separation of 3.25 J/m² for this one", "BiFeO₃ ends, before relaxing and in one cell of its face, in O, O at 0.4 Å, O at 1.3 Å, Bi₂Fe₂ at 1.7 Å (the cut goes through a plane of O₂, and leaves it partly filled, with O)", "the potential has no spin, and was given Ga in place of Fe and Cr in place of Fe", "in the search, ferromagnetic Fe kept its bulk's structure throughout"], "other_endings": null, "bonding": "shortest distance across 1.91 Å (Fe–O, the film's atom first); contacts within 1.17 times their covalent radii and 0.7 Å of both atoms' shortest: Fe–O 20.4 per nm² at 1.91–2.22 Å, Fe–Bi 2.3 per nm² at 2.58 Å", "magnetism": ["bulk BiFeO₃ is antiferromagnetic, with 4.0 µB on Fe, which came lowest from 6 collinear starts in VASP's r²SCAN before it was relaxed, by 89 meV for each magnetic atom; longer and non-collinear orders weren't tried, and the real crystal's may differ", "in our DFT code's spheres, which differ from VASP's, its magnetic atoms nearest the interface have 3.5 µB on Fe, against 3.4 to 3.6 µB on Fe at the bare face; inside the slab they have 3.7 µB on Fe", "BiFeO₃'s cells are counted as magnetic ones, and its slab's moments needn't cancel", "BiFeO₃'s edges leave out spin–orbit coupling", "with spins started as in the bulk, the joined cell has 129.0 µB, and its parts 128.4"], "moments_of_the_structures_atoms_bohr_magnetons": [0.14, -0.21, -0.03, 0.0, -0.0, 3.59, -3.48, 0.12, 0.01, 0.09, -0.07, -0.07, -0.06, 0.0, 0.0, 3.72, -3.72, 0.06, 0.08, 0.07, -0.09, -0.07, -0.06, 0.0, 0.0, 3.72, -3.74, 0.06, 0.06, 0.07, -0.06, -0.06, -0.06, -0.0, 0.0, 3.74, -3.74, 0.06, 0.06, 0.06, -0.07, -0.07, -0.07, -0.0, 0.0, 3.73, -3.74, 0.06, 0.07, 0.08, -0.07, -0.06, -0.02, 0.0, -0.0, 3.7, -3.72, 0.04, 0.1, 0.05, -0.06, 0.01, 0.05, -0.05, -0.02, 3.47, -3.49, 0.07, 0.22, 0.03, 2.91, 2.75, 2.75, 2.76, 2.78, 2.75, 2.91, 2.75, 2.74, 2.74, 2.74, 2.5, 2.91, 2.75, 2.74, 2.72, 2.75, 2.9, 2.91, 2.74, 2.74, 2.75, 2.74, 2.88, 2.91, 2.74, 2.76, 2.73, 2.77, 2.94, 2.92, 2.75, 2.72, 2.71, 2.66, 2.67, 2.91, 2.75, 2.73, 2.73, 2.75, 2.63, 2.91, 2.75, 2.74, 2.75, 2.73, 2.73], "structure": {"cell_A": [[5.586, 0.0, 0.0], [0.056, 7.88, 0.0], [0.0, 0.0, 44.8]], "symbols": "O O O Bi Bi Fe Fe O O O O O O Bi Bi Fe Fe O O O O O O Bi Bi Fe Fe O O O O O O Bi Bi Fe Fe O O O O O O Bi Bi Fe Fe O O O O O O Bi Bi Fe Fe O O O O O O Bi Bi Fe Fe O O O Fe Fe Fe Fe Fe Fe Fe Fe Fe Fe Fe Fe Fe Fe Fe Fe Fe Fe Fe Fe Fe Fe Fe Fe Fe Fe Fe Fe Fe Fe Fe Fe Fe Fe Fe Fe Fe Fe Fe Fe Fe Fe Fe Fe Fe Fe Fe Fe", "substrate_atoms": 70, "positions_from_the_learned_potential_A": [[4.06, 2.03, 7.05], [4.91, 6.39, 6.88], [0.68, 3.94, 7.53], [2.9, 3.82, 8.0], [3.66, 0.0, 7.77], [0.04, 2.31, 8.2], [0.36, 5.73, 8.2], [0.05, 0.49, 8.54], [2.01, 5.81, 9.13], [4.42, 2.89, 9.53], [1.8, 2.57, 9.42], [4.82, 5.99, 9.74], [3.38, 0.29, 10.43], [5.58, 0.07, 10.87], [5.56, 4.09, 11.0], [3.05, 6.15, 10.76], [3.07, 2.18, 10.82], [3.35, 4.31, 11.33], [4.87, 2.12, 12.01], [1.76, 6.57, 12.13], [4.55, 6.59, 12.35], [2.11, 2.11, 12.5], [0.61, 4.24, 13.24], [2.86, 3.97, 13.62], [2.83, 0.03, 13.62], [0.33, 2.19, 13.62], [0.36, 6.13, 13.62], [0.58, 0.3, 14.01], [2.14, 6.05, 14.75], [4.52, 2.65, 14.89], [1.73, 2.65, 15.13], [4.93, 6.05, 15.28], [3.37, 0.3, 16.02], [0.04, 0.03, 16.4], [0.07, 3.97, 16.4], [3.15, 6.13, 16.4], [3.13, 2.19, 16.4], [3.4, 4.24, 16.79], [4.9, 2.11, 17.53], [1.76, 6.59, 17.67], [4.55, 6.59, 17.91], [2.11, 2.11, 18.06], [0.61, 4.24, 18.8], [2.86, 3.97, 19.18], [2.83, 0.03, 19.18], [0.33, 2.19, 19.18], [0.36, 6.13, 19.18], [0.58, 0.3, 19.57], [2.14, 6.05, 20.31], [4.62, 2.46, 20.58], [1.78, 2.59, 20.65], [4.9, 6.12, 20.8], [3.34, 0.28, 21.63], [5.58, 0.22, 21.86], [5.61, 4.16, 21.68], [3.12, 6.16, 21.99], [3.06, 2.26, 22.03], [3.45, 4.25, 22.14], [4.57, 1.82, 23.37], [1.82, 6.66, 23.36], [4.65, 6.71, 23.48], [1.84, 1.8, 23.51], [0.3, 4.18, 23.97], [3.07, 4.42, 25.33], [3.2, 0.32, 24.64], [0.38, 2.44, 24.44], [0.48, 5.94, 24.43], [1.6, 7.72, 26.32], [0.11, 1.93, 26.19], [0.15, 5.75, 26.26], [0.14, 1.25, 37.92], [4.33, 1.25, 35.85], [0.14, 1.25, 33.78], [4.33, 1.25, 31.71], [0.14, 1.25, 29.64], [4.33, 1.25, 27.57], [0.16, 5.19, 37.92], [4.35, 5.19, 35.85], [0.16, 5.19, 33.78], [4.35, 5.19, 31.71], [0.16, 5.19, 29.64], [4.35, 5.19, 27.57], [1.55, 3.22, 37.92], [0.15, 3.22, 35.85], [1.55, 3.22, 33.78], [0.15, 3.22, 31.71], [1.55, 3.22, 29.64], [0.15, 3.22, 27.57], [2.93, 1.25, 37.92], [1.53, 1.25, 35.85], [2.93, 1.25, 33.78], [1.53, 1.25, 31.71], [2.93, 1.25, 29.64], [1.53, 1.25, 27.57], [1.57, 7.16, 37.92], [0.18, 7.16, 35.85], [1.57, 7.16, 33.78], [0.18, 7.16, 31.71], [1.57, 7.16, 29.64], [0.18, 7.16, 27.57], [2.96, 5.19, 37.92], [1.56, 5.19, 35.85], [2.96, 5.19, 33.78], [1.56, 5.19, 31.71], [2.96, 5.19, 29.64], [1.56, 5.19, 27.57], [4.34, 3.22, 37.92], [2.94, 3.22, 35.85], [4.34, 3.22, 33.78], [2.94, 3.22, 31.71], [4.34, 3.22, 29.64], [2.94, 3.22, 27.57], [4.37, 7.16, 37.92], [2.97, 7.16, 35.85], [4.37, 7.16, 33.78], [2.97, 7.16, 31.71], [4.37, 7.16, 29.64], [2.97, 7.16, 27.57]], "relaxed_positions_A": [[4.06, 2.03, 7.05], [4.91, 6.39, 6.88], [0.68, 3.94, 7.53], [2.9, 3.82, 8.0], [3.66, 0.0, 7.77], [0.04, 2.31, 8.2], [0.36, 5.73, 8.2], [0.05, 0.49, 8.54], [2.01, 5.81, 9.13], [4.42, 2.89, 9.53], [1.8, 2.57, 9.42], [4.82, 5.99, 9.74], [3.38, 0.29, 10.43], [5.58, 0.07, 10.87], [5.56, 4.09, 11.0], [3.05, 6.15, 10.76], [3.07, 2.18, 10.82], [3.35, 4.31, 11.33], [4.87, 2.12, 12.01], [1.76, 6.57, 12.13], [4.55, 6.59, 12.35], [2.11, 2.11, 12.5], [0.61, 4.24, 13.24], [2.86, 3.97, 13.62], [2.83, 0.03, 13.62], [0.33, 2.19, 13.62], [0.36, 6.13, 13.62], [0.58, 0.3, 14.01], [2.14, 6.05, 14.75], [4.52, 2.65, 14.89], [1.73, 2.65, 15.13], [4.93, 6.05, 15.28], [3.37, 0.3, 16.02], [0.04, 0.03, 16.4], [0.07, 3.97, 16.4], [3.15, 6.13, 16.4], [3.13, 2.19, 16.4], [3.4, 4.24, 16.79], [4.9, 2.11, 17.53], [1.76, 6.59, 17.67], [4.55, 6.59, 17.91], [2.11, 2.11, 18.06], [0.61, 4.24, 18.8], [2.86, 3.97, 19.18], [2.83, 0.03, 19.18], [0.33, 2.19, 19.18], [0.36, 6.13, 19.18], [0.58, 0.3, 19.57], [2.14, 6.05, 20.31], [4.55, 2.59, 20.48], [1.76, 2.64, 20.65], [4.94, 6.05, 20.86], [3.41, 0.28, 21.56], [5.62, 0.16, 21.98], [5.59, 4.12, 21.81], [3.14, 6.15, 21.98], [3.08, 2.25, 22.01], [3.43, 4.26, 22.25], [4.68, 1.89, 23.24], [1.94, 6.7, 23.4], [4.77, 6.77, 23.59], [1.87, 1.76, 23.49], [0.47, 4.24, 24.09], [2.97, 4.21, 25.37], [3.15, 0.23, 24.62], [0.42, 2.44, 24.48], [0.65, 6.01, 24.76], [1.38, 7.48, 26.07], [-0.2, 1.91, 26.18], [-0.15, 5.38, 26.41], [-0.13, 1.28, 37.9], [4.06, 1.28, 35.83], [-0.13, 1.28, 33.76], [4.06, 1.28, 31.69], [-0.13, 1.29, 29.6], [4.04, 1.33, 27.52], [-0.1, 5.22, 37.9], [4.09, 5.22, 35.83], [-0.1, 5.22, 33.76], [4.09, 5.23, 31.72], [-0.1, 5.24, 29.69], [4.03, 5.26, 27.69], [1.28, 3.25, 37.9], [-0.11, 3.25, 35.83], [1.28, 3.25, 33.76], [-0.11, 3.25, 31.73], [1.26, 3.25, 29.7], [-0.12, 3.33, 27.58], [2.67, 1.28, 37.9], [1.27, 1.28, 35.83], [2.67, 1.28, 33.76], [1.27, 1.28, 31.69], [2.66, 1.29, 29.61], [1.26, 1.33, 27.47], [1.31, 7.19, 37.9], [-0.08, 7.19, 35.83], [1.31, 7.19, 33.76], [-0.09, 7.2, 31.7], [1.31, 7.21, 29.63], [-0.13, 7.2, 27.54], [2.69, 5.22, 37.9], [1.3, 5.22, 35.83], [2.69, 5.22, 33.76], [1.3, 5.23, 31.72], [2.68, 5.23, 29.7], [1.34, 5.22, 27.65], [4.08, 3.25, 37.9], [2.68, 3.25, 35.83], [4.08, 3.25, 33.76], [2.68, 3.25, 31.72], [4.08, 3.26, 29.7], [2.65, 3.26, 27.74], [4.11, 7.19, 37.9], [2.71, 7.19, 35.83], [4.11, 7.19, 33.76], [2.71, 7.2, 31.7], [4.1, 7.21, 29.63], [2.7, 7.23, 27.56]], "largest_force_eV_per_A": 0.029}, "notes_on_the_results": {"warnings": ["BiFeO₃'s bare levels, and so the dipole, are those of its partly filled plane, and may be far from a real surface's. So may the line-up, where the crystals hardly bond.", "The joined cell has rearranged, moving an atom of O in BiFeO₃ by 1.4 Å, and another search could end elsewhere.", "The crystals have begun to react or mix, and the values include that. These atoms have lost at least half of their shortest bonds to their own crystal, and are bonded to the other: 1 Bi of BiFeO₃ (from O to Fe).", "Alone, the slab of BiFeO₃ has rearranged, moving an atom of O by 2.7 Å. Its bare levels are that slab's, and the work is measured against it.", "The comparison with measurements ranked the pairs of endings by their works of separation less the learned potential's costs of cutting their faces, and wasn't repeated with this ranking."], "why_null": "Values of other_endings that aren't known to be sound are left out."}, "run_times": ["structure search with the learned potential PET-MAD and D3 (118 atoms): 286 s on 16 vCPUs (AMD EPYC).", "r²SCAN+rVV10 potentials and edges of a bulk crystal in our DFT code (10 atoms): 40 s on 16 vCPUs (AMD EPYC).", "HSE06 band edges of a bulk crystal in our DFT code (10 atoms): 28 s on 16 vCPUs (AMD EPYC).", "r²SCAN+rVV10 relaxation of a slab in our DFT code, 12 runs (48 to 118 atoms): 155 to 4,037 s each on 16 vCPUs (AMD EPYC, Intel Xeon).", "r²SCAN+rVV10 single point of a slab in our DFT code, 3 runs (118 atoms): 432 to 644 s each on 60 vCPUs (Intel Xeon).", "r²SCAN+rVV10 single point of a slab in our DFT code, 4 runs (48 to 70 atoms): 71 to 224 s each on 16 vCPUs (AMD EPYC, Intel Xeon).", "r²SCAN+rVV10 single points of two or three slabs that differ in their far faces, for the ranking, in our DFT code, 2 runs (70 atoms): 222 to 310 s each on 16 vCPUs (Intel Xeon).", "HSE06 band edges of BiFeO₃, at listed points and over the zone, in our DFT code (10 atoms): 37 s on 16 vCPUs (Intel Xeon)."]}